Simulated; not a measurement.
{"material": "amorphous Si₅₄Sr₂₉Ta₁₇ oxynitride with 35% N", "family": "silicate, aluminate and oxynitride glasses", "design": {"Al": 0, "Mg": 0, "Sr": 29, "La": 0, "Y": 0, "Sc": 0, "Ta": 17, "Ti": 0, "nitrogen": 35}, "nominal_atomic_percent": {"Si": 21.36, "Sr": 11.47, "Ta": 6.73, "O": 39.28, "N": 21.15}, "method": "One small cell of this glass, which a learned potential quenched from the melt. r²SCAN in the DFT code relaxed the atoms without spin, in a cell whose volume the potential had set, and HSE06 was run on the result. A gap lies between a cell's highest filled and lowest empty levels at Γ, so tail and defect states count. The formation energy is from the elements' crystals and O₂ and N₂ molecules, with no correction. The quench is many orders of magnitude faster than any real melt's, and the glass has no hydrogen or pores, so a deposited film may be denser or lighter. This composition may crystallise, unmix or lose nitrogen when it is really melted.", "check_against_measurements": "None of these values has been checked against measurements.", "atoms_in_the_cell": {"N": 18, "O": 33, "Si": 18, "Sr": 9, "Ta": 6}, "shows_crystalline_order": false, "formation_energy_ev_per_atom": -2.34, "r2scan_gap_ev": 2.444, "hse06_gap_ev": 3.342, "relaxation": {"converged": true, "steps": 11, "energy_change_ev": -0.253, "largest_force_left_ev_per_angstrom": 0.044}, "structure_from_the_learned_potential": {"cubic_cell_side_angstrom": 10.667, "positions_angstrom": {"N": [[6.497, 0.04, 10.406], [2.09, 8.395, 4.099], [1.889, 5.256, 10.443], [3.528, 1.334, 7.242], [2.971, 2.802, 1.998], [5.724, 2.345, 8.87], [1.624, 8.192, 0.013], [5.419, 2.705, 0.633], [8.569, 6.73, 4.684], [6.659, 5.415, 7.077], [4.561, 8.654, 0.086], [3.526, 7.343, 8.863], [1.212, 0.256, 5.35], [3.701, 4.974, 7.235], [6.852, 6.806, 9.443], [8.095, 2.383, 0.125], [8.217, 7.357, 1.906], [3.006, 2.49, 9.712]], "O": [[8.619, 4.542, 2.751], [2.968, 10.259, 9.342], [5.483, 3.045, 6.318], [0.492, 6.194, 3.908], [9.921, 0.456, 10.055], [10.118, 9.558, 3.659], [1.11, 1.055, 8.304], [8.555, 1.156, 4.538], [4.625, 4.842, 9.969], [5.725, 6.488, 1.329], [6.222, 9.206, 2.052], [8.356, 7.341, 7.263], [8.872, 4.98, 8.655], [5.572, 5.229, 5.022], [0.564, 2.518, 3.523], [1.959, 0.409, 2.876], [6.03, 7.308, 3.729], [3.605, 10.472, 4.926], [1.422, 6.775, 7.057], [5.421, 2.206, 3.311], [4.45, 0.351, 1.6], [0.187, 2.685, 0.381], [9.737, 0.866, 1.909], [9.579, 2.364, 8.25], [2.966, 5.886, 4.486], [2.818, 2.33, 4.734], [0.795, 4.293, 8.077], [9.614, 4.039, 6.219], [9.533, 10.32, 7.584], [10.631, 6.557, 1.332], [6.165, 0.557, 6.75], [6.103, 8.408, 6.116], [2.468, 6.471, 2.058]], "Si": [[6.621, 1.715, 10.353], [10.168, 0.835, 8.44], [3.037, 8.693, 9.922], [2.088, 2.038, 3.256], [2.665, 1.069, 8.705], [9.52, 1.655, 0.479], [9.874, 3.917, 7.794], [1.988, 6.828, 3.61], [1.477, 6.679, 0.72], [5.222, 4.65, 6.55], [4.634, 3.191, 9.863], [7.737, 6.13, 8.152], [6.608, 7.608, 2.245], [4.651, 1.952, 1.935], [2.742, 1.011, 5.765], [2.127, 10.004, 4.173], [5.278, 1.744, 7.32], [5.437, 9.948, 0.775]], "Sr": [[4.518, 4.98, 2.906], [1.286, 4.392, 5.506], [7.775, 4.804, 0.434], [6.142, 10.594, 4.38], [3.684, 7.747, 6.083], [10.334, 8.356, 6.005], [7.712, 3.451, 4.822], [7.254, 9.559, 8.15], [10.03, 9.085, 1.09]], "Ta": [[2.34, 5.739, 8.313], [5.113, 6.796, 10.1], [1.889, 3.417, 0.34], [9.35, 6.218, 2.984], [10.185, 0.723, 3.844], [6.896, 6.806, 5.52]]}}, "structure_relaxed_by_dft": {"cubic_cell_side_angstrom": 10.667, "positions_angstrom": {"N": [[6.497, 0.077, 10.367], [2.104, 8.372, 4.143], [1.87, 5.221, 10.486], [3.523, 1.337, 7.223], [2.953, 2.773, 1.962], [5.719, 2.361, 8.837], [1.605, 8.177, 0.041], [5.402, 2.696, 0.616], [8.61, 6.952, 4.727], [6.669, 5.416, 7.055], [4.583, 8.658, 0.032], [3.513, 7.278, 8.906], [1.193, 0.255, 5.336], [3.709, 4.979, 7.17], [6.869, 6.737, 9.487], [8.085, 2.447, 0.125], [8.23, 7.342, 1.897], [2.998, 2.46, 9.693]], "O": [[8.591, 4.627, 2.899], [2.937, 10.202, 9.264], [5.465, 3.054, 6.259], [0.503, 6.198, 3.926], [9.933, 0.512, 10.07], [10.143, 9.544, 3.619], [1.093, 1.076, 8.29], [8.566, 1.089, 4.57], [4.568, 4.831, 9.943], [5.706, 6.519, 1.365], [6.265, 9.207, 1.996], [8.323, 7.357, 7.307], [8.896, 4.997, 8.648], [5.591, 5.282, 4.988], [0.551, 2.478, 3.514], [1.973, 0.374, 2.875], [6.066, 7.399, 3.761], [3.606, 10.459, 4.933], [1.475, 6.738, 7.099], [5.406, 2.187, 3.298], [4.488, 0.337, 1.6], [0.111, 2.784, 0.455], [9.682, 0.876, 1.91], [9.556, 2.375, 8.225], [2.972, 5.873, 4.486], [2.818, 2.308, 4.697], [0.797, 4.283, 8.082], [9.62, 4.052, 6.21], [9.517, 10.326, 7.623], [10.587, 6.492, 1.328], [6.164, 0.59, 6.714], [6.071, 8.421, 6.159], [2.446, 6.477, 2.073]], "Si": [[6.624, 1.75, 10.345], [10.15, 0.86, 8.448], [3.027, 8.651, 9.922], [2.07, 2.011, 3.226], [2.649, 1.03, 8.677], [9.49, 1.684, 0.495], [9.885, 3.923, 7.781], [1.991, 6.812, 3.622], [1.44, 6.654, 0.745], [5.239, 4.664, 6.5], [4.635, 3.193, 9.846], [7.733, 6.108, 8.154], [6.628, 7.622, 2.257], [4.639, 1.941, 1.92], [2.734, 1.001, 5.742], [2.134, 9.981, 4.177], [5.277, 1.772, 7.284], [5.459, 9.95, 0.738]], "Sr": [[4.512, 4.968, 2.897], [1.282, 4.363, 5.484], [8.149, 4.937, 0.447], [6.112, 10.518, 4.362], [3.663, 7.697, 6.103], [10.357, 8.357, 6.073], [7.708, 3.37, 4.859], [7.192, 9.544, 8.143], [10.017, 9.081, 1.057]], "Ta": [[2.378, 5.68, 8.315], [5.13, 6.758, 10.139], [1.863, 3.38, 0.301], [9.342, 6.298, 3.094], [10.168, 0.692, 3.832], [6.909, 6.867, 5.53]]}}, "run_times": ["a learned potential's quench at 7 K/ps in LAMMPS, 4 melts to a run, 4 runs (402 atoms): 3,438 to 4,545 s each on 4 vCPUs (AMD EPYC).", "a learned potential's quench of 6 small cells in LAMMPS (81 atoms): 288 s on 4 vCPUs (AMD EPYC).", "r²SCAN relaxation, 6 runs (77 to 84 atoms): 45 to 149 s each on 16 vCPUs (AMD EPYC).", "r²SCAN single point, 6 runs (77 to 84 atoms): 8 to 12 s each on 16 vCPUs (AMD EPYC, Intel Xeon).", "HSE06 single point, 6 runs (77 to 84 atoms): 14 to 27 s each on 16 vCPUs (AMD EPYC, Intel Xeon)."]}